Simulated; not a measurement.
{"reaction": "W(CH3)6 + H → W(CH2)(CH3)5 + H2", "what": "Abstraction in the gas: H takes H from C.", "about": "One reaction of two uncharged molecules in the gas. The first is a precursor for atomic layer or chemical vapour deposition, a fragment of one or the product of its earlier exchanges, and the other a co-reactant, etchant, by-product or radical that it may meet. Such reactions run where doses overlap, and are only analogues of those on a surface. The reaction was listed by rule, so the same pair may react faster in another way, and its molecules may never have been made. Each is taken as a monomer, though some, such as BH3 and many of Al's, dimerise. Formulas show which atoms are joined, and no multiple bonds.", "method": {"program": "PySCF 2.15.1, in Gaussian basis sets with density fitting. Elements beyond Kr have scalar-relativistic core potentials, and lighter ones no relativity.", "search": "The learned potential OrbMol-v2 searched each molecule's shapes, conformers and spins. It sought the path from random guesses with the bonds half made, and by drawing the free molecules together, and followed each saddle down on both sides. Isomers of one complex are taken to interconvert freely.", "structures": "The lowest few forms of each molecule and the lowest path's saddles were relaxed in ωB97X-D3(BJ), in def2-TZVP with def2-SVP on C and H. So were that path's intermediates, and the reactants' complex and the deepest one where the potential binds them by over 34 kJ/mol, in one whole spin. That functional also gave the harmonic vibrations (by finite differences), the dipoles, the Mayer bond orders and the Hirshfeld charges, whose free atoms are spherical, spin-restricted Hartree–Fock ones.", "energies": "Single points on those structures in def2-TZVPD, with no counterpoise correction. ωB97M-V is the main method, and each molecule has the spin that is lowest in it. Open shells are unrestricted, and so is a singlet saddle, pair's complex or molecule with a partly filled d shell, where ωB97X-D3(BJ) finds that lower. Those states were tested for stability only in that functional, from which the others start. The d⁰ molecules of Cr, Ru and Os were tested too, unless a doubt says otherwise, but are taken as open shells only where all four functionals prefer that by 8 kJ/mol or more, since exact exchange favours it. Other singlet molecules are restricted and untested. r²SCAN has no exact exchange, and usually puts barriers too low. Spin–orbit coupling is left out, but for the levels of free O, OH and halogen atoms, which are from separate first-order PBE0 runs in our DFT code.", "thermal_terms": "Ideal gases at 1 bar, of rigid rotors with unscaled harmonic vibrations, each in one conformer. The entropy of modes under about 100 cm⁻¹ is damped by Grimme's formula. All the methods share these terms.", "rates": "Transition-state theory from the free reactants over each saddle, with Eckart's tunnelling. That is in series with their meeting, as hard spheres 5 Å across, and with the products' parting, by detailed balance with such a meeting (or for a single product, with its falling apart at kT/h). They're forward rates, in the limit of high pressure, with any complex in a steady state. An error of 10 kJ/mol changes one eightfold at 300 °C. The shared entropies' error can be tenfold too, and isn't in the spread."}, "known_errors": ["Against measurements on small molecules, ωB97M-V missed three of our five marks. Its reaction enthalpies are off by 7 kJ/mol on average (8%) in 27 cases with no transition metal, which passed, and by 20 (24%) in 14 with one, which missed. Its 16 rates of abstraction are off threefold on average, which passed. Its 12 other rates are off twentyfold, and their changes between like cases by 106%, which missed. The worst are its only two of transition metals: Ti(NMe2)4 with NH3 is ten million times too slow, for no known reason, and Fe(CO)4 with H2, which changes spin, 20,000 times too fast. Its 20 activation energies are off by 7 kJ/mol (42%), which missed. In that order CCSD(T), which lacks that Ti case, is off by 6%, 16%, elevenfold, eightfold and 21%. Four more cases have no calculated rate. Nearly all the rates are of silanes and germanes, and none is of Mo, W, Ru, Rh or Ir, nor of an exchange between centres, a silylation, an addition to an oxo or a transfer of O.", "In 47 random cases with a rate, most of them small, a separate search from other random starts gave one over ten times higher in 1 (2%), by 300,000 times, and over ten times lower in 2.", "DFT refines only the potential's lowest saddle for a stage, unless that fails. "], "molecules": {"W(CH3)6": {"spin": "singlet", "reacting_bonds": ["C–H 1.10 Å, order 0.94"], "charges_e": ["W +0.64", "C -0.24"], "dipole_D": 1.19, "symmetry_number": 3}, "H": {"spin": "doublet", "dipole_D": 0.0, "symmetry_number": 1}, "W(CH2)(CH3)5": {"spin": "doublet", "charges_e": ["W +0.63"], "dipole_D": 0.59, "symmetry_number": 1}, "H2": {"spin": "singlet", "reacting_bonds": ["H–H 0.76 Å, order 1.00"], "dipole_D": 0.0, "symmetry_number": 2}}, "reaction_enthalpy_at_298_K_kJ_mol": {"ωB97M-V": -25.8, "PW6B95-D3(BJ)": -30.5, "PBE0-D3(BJ)": -24.1, "r²SCAN-D4": -42.7, "range": "18.6 kJ/mol, 60% of their mean size", "signs": "agree"}, "of_which_zero_point_kJ_mol": -11.4, "reaction_entropy_at_298_K_J_mol_K": 40.7, "ωB97M-V_reaction_free_energy_at_1_bar_kJ_mol": {"100 °C": -40.7, "200 °C": -44.6, "300 °C": -48.4, "400 °C": -52.3}, "paths": [{"whole_spin": "doublet", "tries": 208, "path": "The lowest found. A lower one may exist.", "stages": [{"saddle_between": "the reactants' complex and the products' complex, by descents on the potential, whose saddle is like this one", "imaginary_mode_cm-1": "1417i", "enthalpy_over_the_free_reactants_at_298_K_kJ_mol": {"ωB97M-V": 21.6, "PW6B95-D3(BJ)": 12.5, "PBE0-D3(BJ)": 8.4, "r²SCAN-D4": -7.3, "range": "28.9 kJ/mol, 232% of their mean size", "signs": "differ"}, "of_which_zero_point_kJ_mol": -5.9, "entropy_at_298_K_J_mol_K": -90.1, "parting": ["C–H 1.33 Å, order 0.49"], "forming": ["H–H 0.97 Å, order 0.43"], "charge_on_the_first_reactants_atoms_e": 0.03, "spin_on_them": 0.57, "structure_Å": "W 0.00 0.00 0.00; C -0.02 -2.11 -0.27; H -0.36 -2.46 -1.25; H 1.03 -2.43 -0.13; H -0.63 -2.59 0.52; C -1.19 1.21 1.35; H -2.05 1.74 0.93; H -0.53 1.95 1.85; H -1.55 0.51 2.13; C 1.11 -0.11 1.81; H 1.59 0.86 2.02; H 1.92 -0.85 1.64; H 0.54 -0.42 2.70; C 1.75 0.26 -1.18; H 2.20 1.26 -1.20; H 2.49 -0.45 -0.78; H 1.52 -0.04 -2.22; C -2.02 -0.39 -0.64; H -2.75 0.42 -0.74; H -1.81 -0.72 -1.91; H -2.49 -1.30 -0.24; C -0.47 1.74 -1.21; H -0.25 1.54 -2.27; H 0.22 2.52 -0.86; H -1.50 2.13 -1.13; H -1.78 -1.00 -2.83"}], "lowest_complexes_found": [{"what": "the reactants' complex", "enthalpy_over_the_free_reactants_at_298_K_kJ_mol": {"ωB97M-V": 1.1, "PW6B95-D3(BJ)": -0.3, "PBE0-D3(BJ)": -0.3, "r²SCAN-D4": -0.8, "range": "1.9 kJ/mol, of values near zero", "signs": "too near zero to tell"}, "entropy_at_298_K_J_mol_K": -67.3, "parting": ["C–H 1.10 Å, order 0.96"], "forming": ["H–H 3.15 Å, order 0.00"], "charge_on_the_first_reactants_atoms_e": -0.01, "spin_on_them": 0.02}]}], "rates": {"°C": [100, 200, 300, 400], "log10_rate_constant_cm3_per_molecule_and_s": {"ωB97M-V": [-13.6, -13.0, -12.5, -12.2], "PW6B95-D3(BJ)": [-12.4, -12.0, -11.7, -11.5], "PBE0-D3(BJ)": [-11.8, -11.5, -11.3, -11.1], "r²SCAN-D4": [-10.1, -10.1, -10.1, -10.1], "range": [3.5, 2.9, 2.4, 2.1]}, "ωB97M-V_log10_chance_per_collision": [-4.9, -4.4, -3.9, -3.6], "ωB97M-V_limited_at_300_°C_by": "a saddle", "ωB97M-V_tunnelling_factor_at_the_highest_saddle": [3.8, 2.3, 1.8, 1.5]}, "doubts": ["Some of these results are doubtful; see the notes after them."], "notes_on_the_results": {"doubts": ["In ωB97X-D3(BJ) W(CH2)(CH3)5 has a doublet form at least 208 kJ/mol lower, in which a new C–C bond has formed, so it may not last."]}, "run_times": ["search over shapes, conformers and spins, with the learned potential OrbMol-v2 (25 atoms): 59 s on 16 vCPUs (Intel Xeon).", "ωB97X-D3(BJ) relaxations and vibrations, and single points in four functionals, in PySCF, 2 runs (24 to 25 atoms): 1,721 to 3,377 s each on 8 vCPUs (AMD EPYC, Intel Xeon).", "ωB97X-D3(BJ) relaxations and vibrations, and single points in four functionals, in PySCF, 2 runs (1 to 2 atoms): 3 to 8 s each on 4 vCPUs (AMD EPYC).", "search over shapes, conformers and spins, with the learned potential OrbMol-v2, 2 runs (2 to 24 atoms): 12 to 138 s each on 4 vCPUs (AMD EPYC, Intel Xeon).", "search for a reaction's path, with the learned potential OrbMol-v2, 2 runs (26 atoms): 602 to 1,092 s each on 16 vCPUs (AMD EPYC, Intel Xeon).", "ωB97X-D3(BJ) saddle search and vibrations, and single points in four functionals, in PySCF (26 atoms): 3,368 s on 8 vCPUs (AMD EPYC).", "ωB97X-D3(BJ) relaxation of a complex, its vibrations, and single points in four functionals, in PySCF (26 atoms): 3,364 s on 8 vCPUs (AMD EPYC)."]}